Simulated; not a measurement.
{"material": "P4/nmm CuMnAs(001) on P6₃mc BeO(10-10)", "family": "metals on semiconductors and insulators", "design": {"substrate": "BeO", "film": "CuMnAs", "fit": 1}, "method": "One abrupt interface between two stoichiometric slabs in vacuum, at 0 K, with the film strained to the substrate. Indices are on the axes of each space group's standard setting. Each crystal was relaxed beforehand in r²SCAN+rVV10 in VASP. The learned potential PET-MAD ranked its faces and endings, and with D3 chose the arrangement, and but for magnetic metals and some other magnets set the film's thinning and inner displacements and each slab's far face, which DFT holds as they are. r²SCAN+rVV10 in our DFT code (PAW, 480 eV, dipole correction) relaxed up to 6 Å on each side of the interface, and the same atoms of each slab alone, for up to three pairs of endings. The values are those of the pair with the highest work of separation less the cost of its two cuts, which is the potential's less what the bare slabs gain in DFT. Band edges are those of the unstrained bulk crystals in HSE06, plus any spin–orbit shift from r²SCAN in VASP, lined up by the atoms' potentials in each slab's middle, and followed to the interface along any field there.", "check_against_measurements": {"summary": "The barriers were compared with published measurements on 249 pairs, whatever face was measured and with a pair's two barriers related by its measured gap, and were 0.45 eV off for electrons and 0.53 for holes (root mean square), with the largest misses on wide gaps. Their differences between two substrates under one metal beat predicting none, though for electrons only narrowly without the gaps of over 5 eV, but those between two metals on one substrate didn't: they were 0.44 eV off against 0.38, though 70% of those measured at 0.2 eV or more had the right sign. The works were compared with those of 62 pairs, mostly from liquid drops on ceramics or glass and then raised by 28% (the median by which the solid metals' calculated surface energies exceed their liquids' measured surface tensions), and were 0.76 J/m² too high on average, most of all on nitrides, SiC and diamond, and their differences were worse than predicting none (1.04 against 0.54 J/m²). The dipole is unchecked. Where two metals' barriers were calculated to differ by 0.65 eV or more, the measured difference was typically a third of that, so a ranking of metals is the calculation's, and may not hold in real contacts. The 25 electron barriers that were calculated at 0.6 eV or less, with 1.5 eV or more for holes, were 0.5 eV too low on average. About a fifth of the library was added after this comparison: most of its magnets, ordered alloys and semimetals, every crystal of over 24 atoms, and those with Pr, Nd or a noble gas. Eleven electron barriers with those metals, seven of them Cr's, were then 0.77 eV off, or 0.43 without Cr on BN, which was 2.2 eV too low. Three more were stopped unfinished.", "properties": {"electron barrier": {"bar": "missed, with an error in a change of substrate of 0.63 eV, against a bar of 0.40 and 1.31 for predicting no change", "least_change_taken_as_resolved": "0.65 eV"}, "hole barrier": {"bar": "missed, with an error in a change of substrate of 0.80 eV, against a bar of 0.40 and 1.71 for predicting no change", "least_change_taken_as_resolved": "0.8 eV"}}, "failed": {"a barrier's change between two metals on one substrate": "an error of 0.44 eV, against a bar of 0.40 and 0.38 for predicting no change", "work of separation": "an error in a change of 1.04 J/m², against a bar of 0.45 and 0.54 for predicting no change"}}, "known_limit": "Against measurements of liquid metals on crystals with a gap, this method's works of separation did worse than predicting no change. They are those of ideal, clean faces, and can be many times the measured ones, above all on diamond, SiC and nitrides.", "warnings": ["r²SCAN often makes a magnetic metal's moments too large, as it may CuMnAs's.", "Nothing tests how far the two crystals would react in time, or whether this interface could be grown. Other faces, endings or oxygen contents can give very different values."], "substrate": {"formula": "BeO", "space_group": "P6_3mc", "lattice_lengths_A": [2.689, 2.689, 4.366], "face": "(10-10)", "cells_in_the_ending": 1, "outer_planes_before_relaxing": "BeO, BeO at 0.8 Å, BeO at 2.3 Å", "on_the_relaxed_bare_face": "each element's outermost atom lies at a depth of 0.0 Å for O and 0.2 Å for Be", "hse06_gap_eV": 9.59, "r2scan_rvv10_gap_without_spin_orbit_coupling_eV": 8.51, "spin_orbit_coupling_included": false, "bare_ionisation_energy_eV": 8.48, "bare_electron_affinity_eV": -1.11}, "film": {"formula": "CuMnAs", "space_group": "P4/nmm", "lattice_lengths_A": [3.777, 3.777, 6.269], "face": "(001)", "cells_in_the_ending": 1, "outer_planes_before_relaxing": "Cu₂, As at 1.7 Å, Mn at 2.1 Å", "on_the_relaxed_bare_face": "each element's outermost atom lies at a depth of 0.0 Å for Cu, 1.6 Å for As and 2.0 Å for Mn", "space_group_note": "The group is that without the spins. The cell was relaxed in a magnetic order of lower symmetry.", "note": "The lattice lengths are the unstrained crystal's, and the bare levels the strained film's.", "bare_work_function_eV": 4.76}, "fit": "5 cells of CuMnAs(001) on 6 of BeO(10-10), with [110] along [1-210], in 70.4 Å² and 228 atoms; the film is strained by +0.7% and −1.9% in the plane and +0.7% along its normal", "values": {"electron_barrier_eV": 4.62, "hole_barrier_eV": 4.98, "work_of_separation_J_per_m2": 1.04, "shortest_distance_across_A": 2.08, "interface_dipole_eV": 1.26}, "standard_errors": {}, "definitions": {"electron_barrier_eV": "The substrate's conduction edge less the Fermi level.", "hole_barrier_eV": "The Fermi level less the substrate's valence edge.", "work_of_separation_J_per_m2": "The energy to part the interface into two relaxed slabs, with the film still strained.", "shortest_distance_across_A": "The shortest distance between an atom of the substrate and one of the film.", "interface_dipole_eV": "How far joining raises the film's levels against the substrate's, from where a common vacuum level puts them."}, "search": ["the learned potential PET-MAD, with D3's dispersion, relaxed 32 placings of 2 pairs of endings, and has a work of separation of 1.22 J/m² for this one", "BeO ends, before relaxing and in one cell of its face, in BeO, BeO at 0.8 Å, BeO at 2.3 Å", "CuMnAs ends, before relaxing and in one cell of its face, in Cu₂, As at 1.7 Å, Mn at 2.1 Å", "the potential has no spin, and was given Ti in place of Mn", "in the search, magnetic CuMnAs kept its bulk's structure throughout"], "other_endings": ["in the same DFT with CuMnAs ending in As, Mn at 0.5 Å, Mn at 2.5 Å, As at 3.0 Å, which ranks 0.62 J/m² behind: electron barrier 5.49 eV, hole barrier 4.11 eV, dipole +0.94 eV and work of separation 0.48 J/m², with a bare work function of 5.32 eV for CuMnAs and Mn–O nearest across (its joined cell's furthest atom, of Mn, moved 1.01 Å; less sure, for an unsettled relaxation)"], "bonding": "shortest distance across 2.08 Å (Cu–O, the film's atom first); contacts within 1.17 times their covalent radii and 0.7 Å of both atoms' shortest: Cu–O 8.5 per nm² at 2.08–2.31 Å, Cu–Be 11.4 per nm² at 2.39–2.59 Å", "magnetism": ["bulk CuMnAs is antiferromagnetic, with 4.0 µB on Mn, which came lowest from 8 collinear starts in VASP's r²SCAN before it was relaxed, by 18 meV for each magnetic atom; longer and non-collinear orders weren't tried, and the real crystal's may differ", "in our DFT code's spheres, which differ from VASP's, its magnetic atoms nearest the interface have 3.8 to 3.9 µB on Mn, against 3.9 µB on Mn at the bare face; inside the slab they have 3.9 to 4.0 µB on Mn", "CuMnAs's cells are counted as magnetic ones, and its slab's moments needn't cancel", "with spins started as in the bulk, the joined cell has 1.2 µB, and its parts 1.5"], "moments_of_the_structures_atoms_bohr_magnetons": [0.0, 0.0, 0.0, 0.0, -0.0, 0.0, -0.0, -0.0, 0.0, -0.0, -0.0, -0.0, -0.0, -0.0, -0.0, 0.0, 0.0, -0.0, 0.0, 0.0, 0.0, 0.0, -0.0, 0.0, 0.0, 0.01, 0.0, 0.02, 0.0, -0.0, -0.0, -0.0, 0.0, 0.0, 0.0, -0.0, 0.0, -0.0, -0.0, -0.0, -0.0, -0.0, -0.0, -0.0, 0.0, -0.0, -0.0, 0.0, 0.0, -0.0, 0.0, 0.0, 0.0, 0.0, 0.0, 0.01, -0.0, -0.0, 0.0, 0.0, -0.0, 0.0, -0.0, -0.0, -0.0, -0.0, -0.0, -0.0, -0.0, -0.0, 0.0, 0.0, 0.0, 0.0, 0.0, 0.0, 0.0, 0.0, 0.0, 0.0, -0.0, 0.0, 0.0, 0.02, -0.0, -0.0, -0.0, -0.0, 0.0, 0.0, 0.0, -0.0, -0.0, -0.0, -0.0, -0.0, -0.0, -0.0, -0.0, -0.0, 0.0, -0.0, -0.0, 0.0, 0.0, -0.0, 0.0, 0.0, -0.0, 0.0, 0.0, 0.01, 0.0, 0.0, 0.0, -0.0, -0.0, 0.0, -0.0, -0.0, -0.0, -0.0, -0.0, -0.0, 0.0, -0.0, -0.0, -0.0, 0.0, -0.0, 0.0, -0.0, 0.0, 0.0, 0.0, 0.0, 0.0, 0.01, 0.0, 0.01, -0.0, 0.0, -0.0, 0.0, 0.0, 0.0, -0.0, -0.0, -0.0, -0.0, -0.0, -0.0, 0.0, -0.0, -0.0, -0.0, 0.0, 0.0, 0.0, -0.0, 0.0, 0.0, 0.0, 0.0, 0.0, 0.0, 0.0, 0.01, -0.09, 4.0, -3.89, 0.04, 0.01, 0.01, 0.01, 3.89, -3.84, -0.01, 0.01, 0.0, -0.09, 4.0, -3.89, 0.04, 0.01, 0.01, 0.02, 3.92, -3.84, 0.02, 0.0, 0.01, -0.09, 4.0, -3.89, 0.04, 0.01, 0.01, 0.01, 3.9, -3.87, 0.0, -0.01, 0.01, -0.09, 4.0, -3.89, 0.04, 0.01, 0.01, 0.01, 3.89, -3.82, 0.0, 0.01, -0.01, -0.09, 4.0, -3.89, 0.03, 0.01, 0.01, 0.01, 3.99, -3.9, 0.02, 0.01, 0.01], "structure": {"cell_A": [[-5.377, 0.0, 0.0], [-2.689, -13.099, 0.0], [0.0, 0.0, 40.96]], "symbols": "Be O Be O Be O Be O Be O Be O Be O Be O Be O Be O Be O Be O Be O Be O Be O Be O Be O Be O Be O Be O Be O Be O Be O Be O Be O Be O Be O Be O Be O Be O Be O Be O Be O Be O Be O Be O Be O Be O Be O Be O Be O Be O Be O Be O Be O Be O Be O Be O Be O Be O Be O Be O Be O Be O Be O Be O Be O Be O Be O Be O Be O Be O Be O Be O Be O Be O Be O Be O Be O Be O Be O Be O Be O Be O Be O Be O Be O Be O Be O Be O Be O Be O Be O Be O As Mn Mn As Cu Cu As Mn Mn As Cu Cu As Mn Mn As Cu Cu As Mn Mn As Cu Cu As Mn Mn As Cu Cu As Mn Mn As Cu Cu As Mn Mn As Cu Cu As Mn Mn As Cu Cu As Mn Mn As Cu Cu As Mn Mn As Cu Cu", "substrate_atoms": 168, "positions_from_the_learned_potential_A": [[-2.69, -4.51, 6.85], [-2.69, -5.99, 6.62], [-4.03, -6.54, 7.26], [-4.04, -8.19, 7.32], [-4.03, -4.38, 8.95], [-4.03, -6.01, 8.92], [-2.69, -6.54, 9.67], [-2.69, -8.2, 9.67], [-2.69, -4.37, 11.23], [-2.69, -6.02, 11.23], [-4.03, -6.55, 12.0], [-4.03, -8.2, 12.0], [-4.03, -4.37, 13.56], [-4.03, -6.02, 13.56], [-2.69, -6.55, 14.33], [-2.69, -8.2, 14.33], [-2.69, -4.37, 15.89], [-2.69, -6.02, 15.89], [-4.03, -6.55, 16.66], [-4.03, -8.2, 16.66], [-4.03, -4.36, 18.19], [-4.03, -6.01, 18.22], [-5.38, -6.56, 18.92], [-5.38, -8.19, 19.01], [-2.69, -4.36, 20.54], [-2.69, -5.99, 20.5], [-4.03, -6.59, 21.08], [-4.03, -8.12, 21.33], [-2.69, -0.14, 6.85], [-2.69, -1.62, 6.62], [-4.03, -2.17, 7.26], [-4.04, -3.83, 7.32], [-4.03, -0.02, 8.95], [-4.03, -1.64, 8.92], [-2.69, -2.17, 9.67], [-2.69, -3.83, 9.67], [-2.69, -0.0, 11.23], [-2.69, -1.65, 11.23], [-4.03, -2.18, 12.0], [-4.03, -3.83, 12.0], [-4.03, -0.0, 13.56], [-4.03, -1.65, 13.56], [-2.69, -2.18, 14.33], [-2.69, -3.83, 14.33], [-2.69, -0.0, 15.89], [-2.69, -1.65, 15.89], [-4.03, -2.18, 16.66], [-4.03, -3.83, 16.66], [-6.72, -13.09, 18.2], [-4.03, -1.64, 18.22], [-5.38, -2.19, 18.92], [-5.38, -3.82, 18.98], [-5.38, -13.08, 20.57], [-2.69, -1.64, 20.53], [-4.03, -2.28, 21.11], [-4.03, -3.84, 21.28], [-5.38, -4.51, 6.85], [-5.38, -5.99, 6.62], [-1.35, -6.54, 7.26], [-6.72, -8.19, 7.32], [-1.34, -4.38, 8.95], [-1.35, -6.01, 8.92], [-5.38, -6.54, 9.67], [-5.38, -8.2, 9.67], [-5.38, -4.37, 11.23], [-5.38, -6.02, 11.23], [-6.72, -6.55, 12.0], [-6.72, -8.2, 12.0], [-1.34, -4.37, 13.56], [-1.34, -6.02, 13.56], [-5.38, -6.55, 14.33], [-5.38, -8.2, 14.33], [-5.38, -4.37, 15.89], [-5.38, -6.02, 15.89], [-6.72, -6.55, 16.66], [-6.72, -8.2, 16.66], [-1.34, -4.36, 18.19], [-1.34, -6.01, 18.22], [-2.69, -6.56, 18.91], [-2.69, -8.19, 19.0], [-5.38, -4.36, 20.54], [-5.38, -5.99, 20.52], [-6.73, -6.59, 21.08], [-6.73, -8.12, 21.33], [-5.38, -0.14, 6.85], [-5.38, -1.62, 6.62], [-1.35, -2.17, 7.26], [-1.35, -3.83, 7.32], [-1.34, -0.02, 8.95], [-1.35, -1.64, 8.92], [-5.38, -2.17, 9.67], [-5.38, -3.83, 9.67], [-5.38, -0.0, 11.23], [-5.38, -1.65, 11.23], [-1.34, -2.18, 12.0], [-1.34, -3.83, 12.0], [-1.34, -0.0, 13.56], [-1.34, -1.65, 13.56], [-5.38, -2.18, 14.33], [-5.38, -3.83, 14.33], [-5.38, -0.0, 15.89], [-5.38, -1.65, 15.89], [-1.34, -2.18, 16.66], [-1.34, -3.83, 16.66], [-4.03, -13.09, 18.2], [-1.34, -1.64, 18.22], [-2.69, -2.19, 18.92], [-2.69, -3.82, 18.98], [-2.69, -13.08, 20.57], [-5.38, -1.64, 20.53], [-1.34, -2.28, 21.11], [-1.35, -3.83, 21.28], [-2.69, -8.87, 6.85], [-2.69, -10.36, 6.62], [-4.03, -10.9, 7.26], [-4.04, -12.56, 7.32], [-4.03, -8.75, 8.95], [-4.03, -10.38, 8.92], [-2.69, -10.91, 9.67], [-2.69, -12.56, 9.67], [-2.69, -8.73, 11.23], [-2.69, -10.38, 11.23], [-4.03, -10.92, 12.0], [-4.03, -12.57, 12.0], [-4.03, -8.73, 13.56], [-4.03, -10.38, 13.56], [-2.69, -10.92, 14.33], [-2.69, -12.57, 14.33], [-2.69, -8.73, 15.89], [-2.69, -10.38, 15.89], [-4.03, -10.92, 16.66], [-4.03, -12.57, 16.66], [-4.03, -8.73, 18.21], [-4.03, -10.38, 18.24], [-5.38, -10.92, 18.95], [-5.38, -12.55, 19.0], [-2.69, -8.7, 20.6], [-2.69, -10.34, 20.56], [-4.03, -10.96, 21.19], [-4.03, -12.52, 21.29], [-5.38, -8.87, 6.85], [-5.38, -10.36, 6.62], [-6.72, -10.9, 7.26], [-6.72, -12.56, 7.32], [-6.72, -8.75, 8.95], [-6.72, -10.38, 8.92], [-5.38, -10.91, 9.67], [-5.38, -12.56, 9.67], [-5.38, -8.73, 11.23], [-5.38, -10.38, 11.23], [-6.72, -10.92, 12.0], [-6.72, -12.57, 12.0], [-6.72, -8.73, 13.56], [-6.72, -10.38, 13.56], [-5.38, -10.92, 14.33], [-5.38, -12.57, 14.33], [-5.38, -8.73, 15.89], [-5.38, -10.38, 15.89], [-6.72, -10.92, 16.66], [-6.72, -12.57, 16.66], [-6.72, -8.73, 18.21], [-6.72, -10.38, 18.24], [-2.69, -10.92, 18.95], [-2.69, -12.56, 19.0], [-5.38, -8.7, 20.6], [-5.38, -10.34, 20.58], [-6.73, -10.96, 21.19], [-6.72, -12.52, 21.29], [-5.38, -8.39, 34.34], [-2.69, -8.39, 33.86], [-5.38, -8.39, 31.84], [-2.69, -8.39, 31.36], [-6.72, -7.08, 29.69], [-6.72, -9.7, 29.69], [-5.38, -8.39, 28.03], [-2.69, -8.39, 27.55], [-5.38, -8.39, 25.52], [-2.69, -8.39, 25.05], [-6.72, -7.08, 23.38], [-6.72, -9.7, 23.38], [-2.69, -11.01, 34.34], [-5.38, -11.01, 33.86], [-2.69, -11.01, 31.84], [-5.38, -11.01, 31.36], [-4.04, -9.7, 29.69], [-4.04, -12.32, 29.69], [-2.69, -11.01, 28.03], [-5.38, -11.01, 27.55], [-2.69, -11.01, 25.52], [-5.38, -11.01, 25.05], [-4.04, -9.7, 23.38], [-4.04, -12.32, 23.38], [-5.38, -3.15, 34.34], [-2.69, -3.15, 33.86], [-5.38, -3.15, 31.84], [-2.69, -3.15, 31.36], [-1.35, -1.84, 29.69], [-1.35, -4.46, 29.69], [-5.38, -3.15, 28.03], [-2.69, -3.15, 27.55], [-5.38, -3.15, 25.52], [-2.69, -3.15, 25.05], [-1.35, -1.84, 23.38], [-1.35, -4.46, 23.38], [-2.69, -0.53, 34.34], [-5.38, -0.53, 33.86], [-2.69, -0.53, 31.84], [-5.38, -0.53, 31.36], [-6.72, -12.32, 29.69], [-4.04, -1.84, 29.69], [-2.69, -0.53, 28.03], [-5.38, -0.53, 27.55], [-2.69, -0.53, 25.52], [-5.38, -0.53, 25.05], [-6.72, -12.32, 23.38], [-4.04, -1.84, 23.38], [-2.69, -5.77, 34.34], [-5.38, -5.77, 33.86], [-2.69, -5.77, 31.84], [-5.38, -5.77, 31.36], [-4.04, -4.46, 29.69], [-4.04, -7.08, 29.69], [-2.69, -5.77, 28.03], [-5.38, -5.77, 27.55], [-2.69, -5.77, 25.52], [-5.38, -5.77, 25.05], [-4.04, -4.46, 23.38], [-4.04, -7.08, 23.38]], "relaxed_positions_A": [[-2.69, -4.51, 6.85], [-2.69, -5.99, 6.62], [-4.03, -6.54, 7.26], [-4.04, -8.19, 7.32], [-4.03, -4.38, 8.95], [-4.03, -6.01, 8.92], [-2.69, -6.54, 9.67], [-2.69, -8.2, 9.67], [-2.69, -4.37, 11.23], [-2.69, -6.02, 11.23], [-4.03, -6.55, 12.0], [-4.03, -8.2, 12.0], [-4.03, -4.37, 13.56], [-4.03, -6.02, 13.56], [-2.69, -6.55, 14.33], [-2.69, -8.2, 14.33], [-2.69, -4.37, 15.89], [-2.69, -6.02, 15.89], [-4.03, -6.55, 16.66], [-4.03, -8.2, 16.66], [-4.03, -4.35, 18.21], [-4.04, -6.01, 18.2], [-5.38, -6.55, 18.95], [-5.38, -8.19, 19.0], [-2.69, -4.34, 20.55], [-2.69, -5.98, 20.49], [-4.02, -6.56, 21.12], [-4.03, -8.1, 21.32], [-2.69, -0.14, 6.85], [-2.69, -1.62, 6.62], [-4.03, -2.17, 7.26], [-4.04, -3.83, 7.32], [-4.03, -0.02, 8.95], [-4.03, -1.64, 8.92], [-2.69, -2.17, 9.67], [-2.69, -3.83, 9.67], [-2.69, -0.0, 11.23], [-2.69, -1.65, 11.23], [-4.03, -2.18, 12.0], [-4.03, -3.83, 12.0], [-4.03, -0.0, 13.56], [-4.03, -1.65, 13.56], [-2.69, -2.18, 14.33], [-2.69, -3.83, 14.33], [-2.69, -0.0, 15.89], [-2.69, -1.65, 15.89], [-4.03, -2.18, 16.66], [-4.03, -3.83, 16.66], [-6.72, -13.09, 18.23], [-4.03, -1.64, 18.22], [-5.38, -2.18, 18.98], [-5.38, -3.82, 18.98], [-5.38, -13.09, 20.61], [-2.69, -1.65, 20.56], [-4.03, -2.26, 21.25], [-4.03, -3.84, 21.27], [-5.38, -4.51, 6.85], [-5.38, -5.99, 6.62], [-1.35, -6.54, 7.26], [-6.72, -8.19, 7.32], [-1.34, -4.38, 8.95], [-1.35, -6.01, 8.92], [-5.38, -6.54, 9.67], [-5.38, -8.2, 9.67], [-5.38, -4.37, 11.23], [-5.38, -6.02, 11.23], [-6.72, -6.55, 12.0], [-6.72, -8.2, 12.0], [-1.34, -4.37, 13.56], [-1.34, -6.02, 13.56], [-5.38, -6.55, 14.33], [-5.38, -8.2, 14.33], [-5.38, -4.37, 15.89], [-5.38, -6.02, 15.89], [-6.72, -6.55, 16.66], [-6.72, -8.2, 16.66], [-1.34, -4.35, 18.21], [-1.34, -6.01, 18.2], [-2.69, -6.55, 18.94], [-2.69, -8.19, 19.0], [-5.38, -4.34, 20.56], [-5.38, -5.98, 20.53], [-6.73, -6.56, 21.12], [-6.73, -8.1, 21.32], [-5.38, -0.14, 6.85], [-5.38, -1.62, 6.62], [-1.35, -2.17, 7.26], [-1.35, -3.83, 7.32], [-1.34, -0.02, 8.95], [-1.35, -1.64, 8.92], [-5.38, -2.17, 9.67], [-5.38, -3.83, 9.67], [-5.38, -0.0, 11.23], [-5.38, -1.65, 11.23], [-1.34, -2.18, 12.0], [-1.34, -3.83, 12.0], [-1.34, -0.0, 13.56], [-1.34, -1.65, 13.56], [-5.38, -2.18, 14.33], [-5.38, -3.83, 14.33], [-5.38, -0.0, 15.89], [-5.38, -1.65, 15.89], [-1.34, -2.18, 16.66], [-1.34, -3.83, 16.66], [-4.03, -13.09, 18.23], [-1.34, -1.64, 18.22], [-2.69, -2.18, 18.98], [-2.69, -3.82, 18.97], [-2.69, -13.09, 20.6], [-5.38, -1.65, 20.57], [-1.34, -2.26, 21.24], [-1.35, -3.84, 21.27], [-2.69, -8.87, 6.85], [-2.69, -10.36, 6.62], [-4.03, -10.9, 7.26], [-4.04, -12.56, 7.32], [-4.03, -8.75, 8.95], [-4.03, -10.38, 8.92], [-2.69, -10.91, 9.67], [-2.69, -12.56, 9.67], [-2.69, -8.73, 11.23], [-2.69, -10.38, 11.23], [-4.03, -10.92, 12.0], [-4.03, -12.57, 12.0], [-4.03, -8.73, 13.56], [-4.03, -10.38, 13.56], [-2.69, -10.92, 14.33], [-2.69, -12.57, 14.33], [-2.69, -8.73, 15.89], [-2.69, -10.38, 15.89], [-4.03, -10.92, 16.66], [-4.03, -12.57, 16.66], [-4.03, -8.73, 18.23], [-4.04, -10.38, 18.23], [-5.38, -10.91, 18.99], [-5.38, -12.55, 19.0], [-2.69, -8.68, 20.63], [-2.69, -10.33, 20.56], [-4.02, -10.95, 21.22], [-4.03, -12.51, 21.28], [-5.38, -8.87, 6.85], [-5.38, -10.36, 6.62], [-6.72, -10.9, 7.26], [-6.72, -12.56, 7.32], [-6.72, -8.75, 8.95], [-6.72, -10.38, 8.92], [-5.38, -10.91, 9.67], [-5.38, -12.56, 9.67], [-5.38, -8.73, 11.23], [-5.38, -10.38, 11.23], [-6.72, -10.92, 12.0], [-6.72, -12.57, 12.0], [-6.72, -8.73, 13.56], [-6.72, -10.38, 13.56], [-5.38, -10.92, 14.33], [-5.38, -12.57, 14.33], [-5.38, -8.73, 15.89], [-5.38, -10.38, 15.89], [-6.72, -10.92, 16.66], [-6.72, -12.57, 16.66], [-6.72, -8.73, 18.23], [-6.72, -10.38, 18.23], [-2.69, -10.91, 18.98], [-2.69, -12.56, 19.0], [-5.38, -8.68, 20.64], [-5.38, -10.34, 20.59], [-6.74, -10.95, 21.22], [-6.72, -12.51, 21.28], [-5.38, -8.4, 34.29], [-2.69, -8.4, 33.82], [-5.38, -8.4, 31.79], [-2.69, -8.4, 31.31], [-6.72, -7.09, 29.65], [-6.72, -9.71, 29.65], [-5.38, -8.39, 27.94], [-2.69, -8.39, 27.52], [-5.38, -8.43, 25.45], [-2.69, -8.42, 25.05], [-6.75, -7.17, 23.43], [-6.77, -9.81, 23.53], [-2.69, -11.02, 34.29], [-5.38, -11.02, 33.82], [-2.69, -11.02, 31.79], [-5.38, -11.02, 31.31], [-4.03, -9.71, 29.65], [-4.03, -12.33, 29.65], [-2.69, -11.02, 27.98], [-5.38, -11.02, 27.52], [-2.69, -11.06, 25.5], [-5.38, -11.09, 25.02], [-3.99, -9.81, 23.53], [-4.03, -12.35, 23.35], [-5.38, -3.16, 34.29], [-2.69, -3.16, 33.82], [-5.38, -3.16, 31.79], [-2.69, -3.16, 31.31], [-1.35, -1.85, 29.65], [-1.35, -4.47, 29.65], [-5.38, -3.18, 27.95], [-2.69, -3.17, 27.51], [-5.38, -3.2, 25.45], [-2.69, -3.24, 25.03], [-1.35, -1.83, 23.62], [-1.37, -4.49, 23.27], [-2.69, -0.54, 34.29], [-5.38, -0.54, 33.82], [-2.69, -0.54, 31.79], [-5.38, -0.54, 31.31], [-6.72, -12.33, 29.65], [-4.03, -1.85, 29.65], [-2.69, -0.54, 27.98], [-5.38, -0.55, 27.54], [-2.69, -0.53, 25.5], [-5.38, -0.49, 25.07], [-6.73, -12.35, 23.35], [-4.03, -1.83, 23.62], [-2.69, -5.78, 34.29], [-5.38, -5.78, 33.82], [-2.69, -5.78, 31.79], [-5.38, -5.78, 31.31], [-4.03, -4.47, 29.65], [-4.03, -7.09, 29.65], [-2.69, -5.78, 27.93], [-5.38, -5.79, 27.43], [-2.69, -5.79, 25.39], [-5.38, -5.77, 24.87], [-4.01, -4.49, 23.27], [-4.01, -7.17, 23.43]], "largest_force_eV_per_A": 0.073}, "run_times": ["structure search with the learned potential PET-MAD and D3 (228 atoms): 590 s on 16 vCPUs (AMD EPYC).", "r²SCAN+rVV10 potentials and edges of a bulk crystal in our DFT code (4 atoms): 3 s on 16 vCPUs (AMD EPYC).", "HSE06 band edges of a bulk crystal in our DFT code (4 atoms): 4 s on 16 vCPUs (AMD EPYC).", "r²SCAN+rVV10 relaxation of a slab in our DFT code, 7 runs (60 to 228 atoms): 135 to 4,198 s each on 16 vCPUs (AMD EPYC, Intel Xeon).", "r²SCAN+rVV10 single point of a slab in our DFT code, 2 runs (228 atoms): 553 to 736 s each on 60 vCPUs (Intel Xeon).", "r²SCAN+rVV10 single point of a slab in our DFT code, 3 runs (60 to 168 atoms): 149 to 392 s each on 16 vCPUs (Intel Xeon)."]}